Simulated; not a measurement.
{"formula": "BeAl2B28", "space_group": "P1", "property": "relaxed structure and formation energy", "method": {"name": "r²SCAN", "program": "dft", "known_error": "On alloys and other crystals with few anions or none in our tests, it missed measured formation enthalpies by 0.05 eV per atom and volumes by 1.5% on average. Its competing phases and elements may have used any of our builds. Put on one zero, their energies agreed within 0.13 meV per atom in nine of ten, but about one magnetic run in fifty ended in another state."}, "notes": ["The hull is built from a list of measured and predicted phases of these elements, in the same method. Most of those were relaxed by a learned potential and then loosely by DFT, which in a few left the potential's cell as it was.", "A label such as Be1 counts that element's sites, in the structure's order.", "The formation energy is relative to hcp Be, fcc Al and α-rhombohedral B.", "Our list of phases has no other structure of this formula, so none was compared."], "caution": "Some of these results are doubtful; see the notes after them.", "structure": {"cell": {"a": 7.164, "b": 7.195, "c": 10.921, "alpha": 102.68, "beta": 101.09, "gamma": 111.28}, "sites": [["Be", "1a", 0.0071, 0.0079, 0.0005], ["Be", "1a", 0.4639, 0.9127, 0.4503], ["Al", "1a", 0.0488, 0.5697, 0.5211], ["Al", "1a", 0.6633, 0.6495, 0.9851], ["Al", "1a", 0.7123, 0.4343, 0.723], ["Al", "1a", 0.7302, -0.0328, 0.2352], ["B", "1a", 0.0772, 0.7986, 0.8895], ["B", "1a", 0.0733, 0.2901, 0.3885], ["B", "1a", 0.0862, 0.5579, 0.807], ["B", "1a", 0.0861, 0.2943, 0.559], ["B", "1a", 0.0907, 0.7995, 0.0579], ["B", "1a", 0.0862, 0.0515, 0.308], ["B", "1a", 0.1083, 0.4104, 0.9253], ["B", "1a", 0.109, 0.5637, 0.0831], ["B", "1a", 0.1085, 0.9096, 0.4276], ["B", "1a", 0.1113, 0.0641, 0.585], ["B", "1a", 0.3123, 0.8042, 0.8611], ["B", "1a", 0.3126, 0.4544, 0.519], ["B", "1a", 0.315, 0.961, 0.0208], ["B", "1a", 0.3122, 0.3005, 0.3596], ["B", "1a", 0.329, 0.5636, 0.8847], ["B", "1a", 0.3359, 0.8105, 0.1379], ["B", "1a", 0.3371, 0.3134, 0.6373], ["B", "1a", 0.3347, 0.0698, 0.3852], ["B", "1a", 0.3463, 0.57, 0.0547], ["B", "1a", 0.3505, 0.0763, 0.5555], ["B", "1a", 0.4637, 0.8124, 0.0136], ["B", "1a", 0.4734, 0.3161, 0.5128], ["B", "1a", 0.4827, 0.2207, 0.1129], ["B", "1a", 0.4804, 0.8811, 0.7697], ["B", "1a", 0.4796, 0.4793, 0.7956], ["B", "1a", 0.4784, 0.3774, 0.2678], ["B", "1a", 0.4834, 0.7243, 0.6147], ["B", "1a", 0.4826, 0.9793, 0.2968], ["B", "1a", 0.514, 0.4851, 0.1384], ["B", "1a", 0.5208, 0.9916, 0.6409], ["B", "1a", 0.6208, 0.2184, 0.2667], ["B", "1a", 0.6247, 0.7207, 0.766], ["B", "1a", 0.6765, 0.1457, 0.8065], ["B", "1a", 0.6715, 0.6407, 0.3061], ["B", "1a", 0.6761, 0.3876, 0.0581], ["B", "1a", 0.6816, 0.378, 0.8969], ["B", "1a", 0.6833, 0.8785, 0.3968], ["B", "1a", 0.6865, 0.896, 0.5613], ["B", "1a", 0.743, 0.9856, 0.0466], ["B", "1a", 0.7413, 0.9749, 0.8832], ["B", "1a", 0.7426, 0.4887, 0.5473], ["B", "1a", 0.7448, 0.2233, 0.1374], ["B", "1a", 0.7351, 0.4695, 0.3833], ["B", "1a", 0.749, 0.7257, 0.6383], ["B", "1a", 0.7981, 0.6436, 0.1804], ["B", "1a", 0.8028, 0.1522, 0.6782], ["B", "1a", 0.9065, 0.8835, 0.8044], ["B", "1a", 0.9037, 0.3759, 0.3034], ["B", "1a", 0.9407, 0.3899, 0.6459], ["B", "1a", 0.939, 0.8869, 0.1451], ["B", "1a", 0.9394, 0.1507, 0.8325], ["B", "1a", 0.9354, 0.6414, 0.3308], ["B", "1a", 0.9431, 0.9914, 0.6765], ["B", "1a", 0.9402, 0.4843, 0.1735], ["B", "1a", 0.954, 0.5566, 0.9298], ["B", "1a", 0.9509, 0.0525, 0.433]], "relaxed_in": "r²SCAN", "before_relaxation": {"source": "a guess, made by putting other elements into another crystal's structure, and relaxing or resizing it with learned potentials", "space_group": "P1", "cell": {"a": 7.161, "b": 7.188, "c": 10.922, "alpha": 102.71, "beta": 101.25, "gamma": 111.18}, "sites": [["Be", "1a", 0, 0, 0], ["Be", "1a", 0.4418, 0.8811, 0.4425], ["Al", "1a", 0.0629, 0.6262, 0.5609], ["Al", "1a", 0.6438, 0.6385, 0.9951], ["Al", "1a", 0.7083, 0.4314, 0.7223], ["Al", "1a", 0.7638, 0.0146, 0.2514], ["B", "1a", 0.0738, 0.7962, 0.8891], ["B", "1a", 0.0749, 0.2928, 0.391], ["B", "1a", 0.0833, 0.5565, 0.8065], ["B", "1a", 0.0862, 0.2996, 0.5584], ["B", "1a", 0.09, 0.7976, 0.0573], ["B", "1a", 0.0916, 0.0519, 0.3104], ["B", "1a", 0.1081, 0.4083, 0.925], ["B", "1a", 0.1093, 0.5643, 0.0826], ["B", "1a", 0.1143, 0.9071, 0.4278], ["B", "1a", 0.1149, 0.0661, 0.5866], ["B", "1a", 0.3081, 0.8011, 0.8582], ["B", "1a", 0.3099, 0.4565, 0.5192], ["B", "1a", 0.3116, 0.961, 0.0199], ["B", "1a", 0.3148, 0.3012, 0.3612], ["B", "1a", 0.3253, 0.5627, 0.8836], ["B", "1a", 0.3367, 0.8125, 0.1376], ["B", "1a", 0.3377, 0.3136, 0.637], ["B", "1a", 0.3407, 0.0711, 0.387], ["B", "1a", 0.3453, 0.5728, 0.0539], ["B", "1a", 0.3539, 0.0765, 0.5555], ["B", "1a", 0.4596, 0.8143, 0.012], ["B", "1a", 0.4713, 0.317, 0.5145], ["B", "1a", 0.4789, 0.2219, 0.1112], ["B", "1a", 0.4789, 0.8799, 0.7669], ["B", "1a", 0.4799, 0.4814, 0.7963], ["B", "1a", 0.4822, 0.3812, 0.2701], ["B", "1a", 0.4828, 0.7238, 0.6106], ["B", "1a", 0.4881, 0.9772, 0.2984], ["B", "1a", 0.5161, 0.4867, 0.1404], ["B", "1a", 0.522, 0.992, 0.6389], ["B", "1a", 0.6167, 0.2214, 0.2655], ["B", "1a", 0.6208, 0.7182, 0.7635], ["B", "1a", 0.6754, 0.1442, 0.8048], ["B", "1a", 0.6761, 0.6428, 0.3081], ["B", "1a", 0.6768, 0.3868, 0.0595], ["B", "1a", 0.682, 0.3784, 0.8974], ["B", "1a", 0.6825, 0.8814, 0.3951], ["B", "1a", 0.6865, 0.8981, 0.56], ["B", "1a", 0.7374, 0.9815, 0.047], ["B", "1a", 0.7388, 0.974, 0.8822], ["B", "1a", 0.7404, 0.4816, 0.5471], ["B", "1a", 0.7422, 0.2248, 0.1371], ["B", "1a", 0.7428, 0.4712, 0.3863], ["B", "1a", 0.7492, 0.7257, 0.6385], ["B", "1a", 0.8011, 0.6419, 0.1834], ["B", "1a", 0.8033, 0.1516, 0.68], ["B", "1a", 0.9038, 0.8823, 0.8045], ["B", "1a", 0.9054, 0.3776, 0.3062], ["B", "1a", 0.9341, 0.3848, 0.6435], ["B", "1a", 0.9352, 0.883, 0.1459], ["B", "1a", 0.9393, 0.1483, 0.8338], ["B", "1a", 0.9398, 0.6409, 0.334], ["B", "1a", 0.9415, 0.9896, 0.6756], ["B", "1a", 0.9421, 0.484, 0.175], ["B", "1a", 0.9529, 0.5523, 0.929], ["B", "1a", 0.9579, 0.0517, 0.4362]]}}, "values": {"formation_energy_eV_per_atom": -0.06, "energy_above_hull_meV_per_atom": 0, "cohesive_energy_eV_per_atom": 6.01, "band_gap_eV": 0.85, "density_g_per_cm3": 2.49, "volume_Å3_per_atom": 7.88, "magnetic_order": "none", "dimensions_of_bonding": 3, "is_polar": true, "nearest_neighbours_Å": {"B–B": 1.72, "Be–B": 1.86, "Al–B": 2.04}, "neighbours": {"Be1": "8 B (6 at 1.98 to 2.02 and 2 at 2.33 to 2.35 Å)", "Be2": "6 B at 1.86 to 1.96 Å [2 more B at 2.49 to 2.50 Å]", "Al1": "10 B (8 at 2.14 to 2.33 and 2 at 2.78 Å) [2 more B at 3.10 to 3.11 Å]", "Al2 and Al3": "12 B at 2.04 to 2.54 Å [more B from 2.73 Å]", "Al4": "14 B at 2.04 to 2.61 Å [2 more B at 3.06 to 3.07 Å]", "B1, B5, B18, B20, B30, B38, B40 and B47": "6 B at 1.76 to 1.84 Å and 1 Be at 1.87 to 2.00 Å", "B2, B21, B45 and B48": "6 B at 1.75 to 1.85 Å and 2 Al (1 at 2.18 to 2.29 and 1 at 2.50 to 2.61 Å)", "B3, B4, B6, B12, B15, B17, B19, B22, B29, B31, B33, B35, B42, B43, B44, B46, B52 and B56": "6 B at 1.73 to 1.87 Å and 1 Al at 2.20 to 2.45 Å", "B7, B8, B10, B11, B14, B23, B24, B26, B53 and B54": "6 B at 1.72 to 1.86 Å", "B9, B16, B27 and B34": "6 B at 1.74 to 1.87 Å and 1 Al at 2.53 to 2.78 Å", "B13 and B51": "6 B at 1.74 to 1.87 Å and 1 Be at 2.33 to 2.35 Å", "B25, B36, B41 and B49": "4 B (3 at 1.73 to 1.82 and 1 at 2.04 to 2.09 Å) and 2 Al at 2.04 to 2.15 Å", "B28 and B37": "4 B (3 at 1.74 to 1.78 and 1 at 2.07 Å), 1 Be at 1.86 Å and 1 Al at 2.04 to 2.05 Å", "B32 and B55": "6 B at 1.77 to 1.84 Å and 2 Al at 2.32 to 2.54 Å", "B39 and B50": "4 B at 1.77 to 2.03 Å, 1 Be at 2.01 to 2.02 Å and 2 Al at 2.11 to 2.19 Å"}, "shortest_distances_of_other_pairs_Å": {"Be–Al": 2.79, "Al–Al": 2.98}, "lowest_mixture_of_other_formulas": [{"formula": "Al3B28", "space_group": "P1", "share_of_atoms": 0.667, "formation_energy_eV_per_atom": -0.039, "structure_is_by_analogy": true}, {"formula": "BeB7", "space_group": "Cm", "share_of_atoms": 0.258, "formation_energy_eV_per_atom": -0.092, "structure_is_from": "our own calculations"}, {"formula": "B", "share_of_atoms": 0.075}], "energy_above_that_mixture_meV_per_atom": -10}, "notes_on_the_results": {"notes": ["DFT reaches this structure both by itself and after a learned potential has taken the relaxation's first steps. No distortion of lower symmetry was looked for, except any that an order of spins or orbitals brings, so the crystal may be unstable against one.", "The crystal's relaxation moved far from the starting structure.", "No moments survive from a start with parallel spins.", "Whether the band gap is direct is left open, since the calculated cell is nearly 2 copies of a smaller one, whose bands it folds together.", "At its size, the gap in r²SCAN is typically 20 to 40% too narrow, by our tests, and can be under half the real one."]}, "run_times": {"relaxation_and_ground_state": ["The learned potential PET-MAD, first guess at the structure, which DFT may not use (62 atoms): 20 s on 4 vCPUs (AMD EPYC).", "r²SCAN single point, 3 runs (62 atoms): from 17 s (24 k-points, spin-polarised) to 61 s (100 k-points) on 16 vCPUs, summing to 1.8 min.", "r²SCAN relaxation, 2 runs (62 atoms, 8 steps): 30 s (24 k-points) and 60 s (48 k-points) on 16 vCPUs (Intel Xeon).", "r²SCAN single point with band energies, 3 runs (62 atoms, 60 k-points): from 37 s (bands at 30 k-points) to 53 s (bands at 191 k-points) on 16 vCPUs (Intel Xeon), summing to 2.4 min.", "Together these used 92 vCPU-minutes."]}}